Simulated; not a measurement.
{"series": "Selective deposition: MoCl₅ [molybdenum pentachloride] on a layer of NMe₃ [trimethylamine] on each surface", "what_changes": "the surface", "about": "These values are gathered from the members' own records, and the series may have further members that aren't given here. A pair of members is compared in the methods that have both. The methods disagree on it if two put it in opposite orders, each by more than any stated margin, and it's otherwise too close to tell if one is within that margin. Signs are counted likewise. A percentage is null where the mean size is within the margin. Agreement between methods doesn't show that they're right.", "quantities": [{"quantity": "the whole precursor's adsorption energy on the full layer, in eV", "methods_and_checks": ["Plane-wave PAW DFT on slabs in the DFT code. Learned potentials proposed the structures, r²SCAN+rVV10 converged them, and any other method is a single point on those. Energies have no zero-point terms. Each member has the fastest of its searched reactions, by transition-state theory at 250 °C and 10 Pa, so the sort can change along the series. A product can fall back until its by-product leaves, or until a further step uses it up, which is assumed to take a second. An H atom that splits off an arriving molecule on a metal is assumed not to return. The layer is one packing in a small periodic cell, on an ideal slab, and a missing molecule repeats in every cell. A real layer has a range of gaps, and boundaries and dirt, and can spread aside to make room. A co-reactant can also change it, as by hydrolysing a silane's remaining ligands. So these numbers don't say whether a real film grows. No barrier in a layer has been checked against a measurement. Forty cases on layers were searched again, from another seed and with twice the effort. In r²SCAN+rVV10, 76 bound states moved by 0.06 eV on average (5% of the binding), and three were lower by 0.2 to 0.9 eV. 126 reactions' tops moved by 0.15 eV (13% of their mean distance from the gas's level): 12 were lower by 0.2 to 1.3 eV, and 14 higher by 0.2 to 1.0. So the fastest rate at 250 °C moved over a hundredfold on 17 of 75 faces. Both searches share their potentials and their rules for sites, and can miss the same path. These are calculated steps on ideal slabs, and no forecast of whether or where a film grows, even where the methods agree. A rule that we built on such steps called 22 of 50 published cases of selective deposition rightly (44%), where always saying “no selectivity” gets 25."], "members": [{"member": "bare Mo(110)", "r²SCAN+rVV10": -4.48, "rev-vdW-DF2": -3.99, "optB88-vdW": -3.92}, {"member": "bare W(110)", "r²SCAN+rVV10": -3.75, "rev-vdW-DF2": -3.42, "optB88-vdW": -3.5}], "agreement": {"margin": 0.1, "all methods": {"on_each_member's_sign": {"agree": 2, "disagree": 0}, "on_each_pair's_order": {"agree": 1, "disagree": 0}}, "rev-vdW-DF2 against r²SCAN+rVV10": {"on_each_member's_sign": {"agree": 2, "disagree": 0}, "on_each_pair's_order": {"agree": 1, "disagree": 0}, "mean_difference": 0.41, "mean_absolute_difference_as_percent_of_the_mean_size": 10.0, "mean_absolute_difference_in_changes_between_members_as_percent_of_their_mean_size": 21.9}, "optB88-vdW against r²SCAN+rVV10": {"on_each_member's_sign": {"agree": 2, "disagree": 0}, "on_each_pair's_order": {"agree": 1, "disagree": 0}, "mean_difference": 0.405, "mean_absolute_difference_as_percent_of_the_mean_size": 9.8, "mean_absolute_difference_in_changes_between_members_as_percent_of_their_mean_size": 42.5}}}, {"quantity": "the energy of the fastest reaction's top on the full layer, from the reactants, in eV", "methods_and_checks": ["Plane-wave PAW DFT on slabs in the DFT code. Learned potentials proposed the structures, r²SCAN+rVV10 converged them, and any other method is a single point on those. Energies have no zero-point terms. Each member has the fastest of its searched reactions, by transition-state theory at 250 °C and 10 Pa, so the sort can change along the series. A product can fall back until its by-product leaves, or until a further step uses it up, which is assumed to take a second. An H atom that splits off an arriving molecule on a metal is assumed not to return. The layer is one packing in a small periodic cell, on an ideal slab, and a missing molecule repeats in every cell. A real layer has a range of gaps, and boundaries and dirt, and can spread aside to make room. A co-reactant can also change it, as by hydrolysing a silane's remaining ligands. So these numbers don't say whether a real film grows. No barrier in a layer has been checked against a measurement. Forty cases on layers were searched again, from another seed and with twice the effort. In r²SCAN+rVV10, 76 bound states moved by 0.06 eV on average (5% of the binding), and three were lower by 0.2 to 0.9 eV. 126 reactions' tops moved by 0.15 eV (13% of their mean distance from the gas's level): 12 were lower by 0.2 to 1.3 eV, and 14 higher by 0.2 to 1.0. So the fastest rate at 250 °C moved over a hundredfold on 17 of 75 faces. Both searches share their potentials and their rules for sites, and can miss the same path. These are calculated steps on ideal slabs, and no forecast of whether or where a film grows, even where the methods agree. A rule that we built on such steps called 22 of 50 published cases of selective deposition rightly (44%), where always saying “no selectivity” gets 25."], "members": [{"member": "bare Mo(110)", "note": "MoCl₅ → MoCl₄* + Cl*. Somewhere on its path inhibitors have moved across the face, with no barrier calculated for that.", "r²SCAN+rVV10": -4.44, "rev-vdW-DF2": -3.95, "optB88-vdW": -3.89}, {"member": "bare W(110)", "note": "MoCl₅ → MoCl₄* + Cl*.", "r²SCAN+rVV10": -3.48, "rev-vdW-DF2": -3.15, "optB88-vdW": -3.25}], "agreement": {"margin": 0.1, "all methods": {"on_each_member's_sign": {"agree": 2, "disagree": 0}, "on_each_pair's_order": {"agree": 1, "disagree": 0}}, "rev-vdW-DF2 against r²SCAN+rVV10": {"on_each_member's_sign": {"agree": 2, "disagree": 0}, "on_each_pair's_order": {"agree": 1, "disagree": 0}, "mean_difference": 0.41, "mean_absolute_difference_as_percent_of_the_mean_size": 10.4, "mean_absolute_difference_in_changes_between_members_as_percent_of_their_mean_size": 16.7}, "optB88-vdW against r²SCAN+rVV10": {"on_each_member's_sign": {"agree": 2, "disagree": 0}, "on_each_pair's_order": {"agree": 1, "disagree": 0}, "mean_difference": 0.39, "mean_absolute_difference_as_percent_of_the_mean_size": 9.8, "mean_absolute_difference_in_changes_between_members_as_percent_of_their_mean_size": 33.3}}}, {"quantity": "the whole precursor's adsorption energy on the layer with one molecule missing, in eV", "methods_and_checks": ["Plane-wave PAW DFT on slabs in the DFT code. Learned potentials proposed the structures, r²SCAN+rVV10 converged them, and any other method is a single point on those. Energies have no zero-point terms. Each member has the fastest of its searched reactions, by transition-state theory at 250 °C and 10 Pa, so the sort can change along the series. A product can fall back until its by-product leaves, or until a further step uses it up, which is assumed to take a second. An H atom that splits off an arriving molecule on a metal is assumed not to return. The layer is one packing in a small periodic cell, on an ideal slab, and a missing molecule repeats in every cell. A real layer has a range of gaps, and boundaries and dirt, and can spread aside to make room. A co-reactant can also change it, as by hydrolysing a silane's remaining ligands. So these numbers don't say whether a real film grows. No barrier in a layer has been checked against a measurement. Forty cases on layers were searched again, from another seed and with twice the effort. In r²SCAN+rVV10, 76 bound states moved by 0.06 eV on average (5% of the binding), and three were lower by 0.2 to 0.9 eV. 126 reactions' tops moved by 0.15 eV (13% of their mean distance from the gas's level): 12 were lower by 0.2 to 1.3 eV, and 14 higher by 0.2 to 1.0. So the fastest rate at 250 °C moved over a hundredfold on 17 of 75 faces. Both searches share their potentials and their rules for sites, and can miss the same path. These are calculated steps on ideal slabs, and no forecast of whether or where a film grows, even where the methods agree. A rule that we built on such steps called 22 of 50 published cases of selective deposition rightly (44%), where always saying “no selectivity” gets 25."], "members": [{"member": "bare Mo(110)", "r²SCAN+rVV10": -5.85, "rev-vdW-DF2": -5.29, "optB88-vdW": -5.35}, {"member": "bare W(110)", "r²SCAN+rVV10": -4.7, "rev-vdW-DF2": -4.07, "optB88-vdW": -4.12}], "agreement": {"margin": 0.1, "all methods": {"on_each_member's_sign": {"agree": 2, "disagree": 0}, "on_each_pair's_order": {"agree": 1, "disagree": 0}}, "rev-vdW-DF2 against r²SCAN+rVV10": {"on_each_member's_sign": {"agree": 2, "disagree": 0}, "on_each_pair's_order": {"agree": 1, "disagree": 0}, "mean_difference": 0.595, "mean_absolute_difference_as_percent_of_the_mean_size": 11.3, "mean_absolute_difference_in_changes_between_members_as_percent_of_their_mean_size": 6.1}, "optB88-vdW against r²SCAN+rVV10": {"on_each_member's_sign": {"agree": 2, "disagree": 0}, "on_each_pair's_order": {"agree": 1, "disagree": 0}, "mean_difference": 0.54, "mean_absolute_difference_as_percent_of_the_mean_size": 10.2, "mean_absolute_difference_in_changes_between_members_as_percent_of_their_mean_size": 7.0}}}, {"quantity": "the energy of the fastest reaction's top on the layer with one molecule missing, from the reactants, in eV", "methods_and_checks": ["Plane-wave PAW DFT on slabs in the DFT code. Learned potentials proposed the structures, r²SCAN+rVV10 converged them, and any other method is a single point on those. Energies have no zero-point terms. Each member has the fastest of its searched reactions, by transition-state theory at 250 °C and 10 Pa, so the sort can change along the series. A product can fall back until its by-product leaves, or until a further step uses it up, which is assumed to take a second. An H atom that splits off an arriving molecule on a metal is assumed not to return. The layer is one packing in a small periodic cell, on an ideal slab, and a missing molecule repeats in every cell. A real layer has a range of gaps, and boundaries and dirt, and can spread aside to make room. A co-reactant can also change it, as by hydrolysing a silane's remaining ligands. So these numbers don't say whether a real film grows. No barrier in a layer has been checked against a measurement. Forty cases on layers were searched again, from another seed and with twice the effort. In r²SCAN+rVV10, 76 bound states moved by 0.06 eV on average (5% of the binding), and three were lower by 0.2 to 0.9 eV. 126 reactions' tops moved by 0.15 eV (13% of their mean distance from the gas's level): 12 were lower by 0.2 to 1.3 eV, and 14 higher by 0.2 to 1.0. So the fastest rate at 250 °C moved over a hundredfold on 17 of 75 faces. Both searches share their potentials and their rules for sites, and can miss the same path. These are calculated steps on ideal slabs, and no forecast of whether or where a film grows, even where the methods agree. A rule that we built on such steps called 22 of 50 published cases of selective deposition rightly (44%), where always saying “no selectivity” gets 25."], "members": [{"member": "bare Mo(110)", "note": "MoCl₅ → MoCl₄* + Cl*, where the product has changes beyond this equation (1 more Cl parted from the Mo). Its top is a constrained structure, and no saddle. Somewhere on its path other bonds changed too, or an inhibitor was pushed up.", "r²SCAN+rVV10": -5.4, "rev-vdW-DF2": -4.94, "optB88-vdW": -4.9}, {"member": "bare W(110)", "note": "MoCl₅ → MoCl₄* + Cl*, where the product has changes beyond this equation (1 more Cl parted from the Mo). Somewhere on its path other bonds changed too, or an inhibitor was pushed up.", "r²SCAN+rVV10": -4.66, "rev-vdW-DF2": -4.16, "optB88-vdW": -4.2}], "agreement": {"margin": 0.1, "all methods": {"on_each_member's_sign": {"agree": 2, "disagree": 0}, "on_each_pair's_order": {"agree": 1, "disagree": 0}}, "rev-vdW-DF2 against r²SCAN+rVV10": {"on_each_member's_sign": {"agree": 2, "disagree": 0}, "on_each_pair's_order": {"agree": 1, "disagree": 0}, "mean_difference": 0.48, "mean_absolute_difference_as_percent_of_the_mean_size": 9.5, "mean_absolute_difference_in_changes_between_members_as_percent_of_their_mean_size": 5.4}, "optB88-vdW against r²SCAN+rVV10": {"on_each_member's_sign": {"agree": 2, "disagree": 0}, "on_each_pair's_order": {"agree": 1, "disagree": 0}, "mean_difference": 0.48, "mean_absolute_difference_as_percent_of_the_mean_size": 9.5, "mean_absolute_difference_in_changes_between_members_as_percent_of_their_mean_size": 5.4}}}]}